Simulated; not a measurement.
{"series": "added HF (9/2 for each (1×1) cell), on bare (001) faces of the class: oxide", "what_changes": "the material, and with it the slab's cell and thickness", "about": "These values are gathered from the members' own records, and the series may have further members that aren't given here. A pair of members is compared in the methods that have both. The methods disagree on it if two put it in opposite orders, each by more than any stated margin, and it's otherwise too close to tell if one is within that margin. Signs are counted likewise. A percentage is null where the mean size is within the margin. Agreement between methods doesn't show that they're right.", "quantities": [{"quantity": "the mean energy of HF(g) → HF(surface, split or whole), in eV", "methods_and_checks": ["r²SCAN+rVV10, on the lowest structures that a search on learned potentials and DFT's relaxations found. A mean or a change counts from the starting surface. RPBE, rev-vdW-DF2 and HSE06 are single points on the r²SCAN+rVV10 structures and lattice, and of those only rev-vdW-DF2 has dispersion. The cell keeps the untreated lattice, so a modified layer can be strained. Energies have no zero-point, thermal or spin–orbit terms, and none is a barrier. These values haven't been checked against measurements. The starting surface is a rearranged form, which a search with nothing added found below the surface as it was first made."], "members": [{"member": "a rearranged form of bare monoclinic HfO₂(001), at 17.1 per nm²", "note": "Back bonds broken in the cell: 14. Added atoms that lie beneath a neighbour, other than H on N, O or a halogen: 8. Atoms other than H, N, O, S and halogens that lie over 1.2 Å from the starting places that they best match: 2 Hf (up to 3.3 Å; 2 lifted by over 1.5 Å, and at most 2.3). Still whole: 0 of the 18 HF. Formed, and still on the surface: 6 H₂O (4 bonded to an atom of the surface).", "r²SCAN+rVV10": -1.57, "RPBE": -0.97, "rev-vdW-DF2": -1.37, "HSE06": -1.3}, {"member": "a rearranged form of bare monoclinic ZrO₂(001), at 16.8 per nm²", "note": "Back bonds broken in the cell: 14. Added atoms that lie beneath a neighbour, other than H on N, O or a halogen: 8. Atoms other than H, N, O, S and halogens that lie over 1.2 Å from the starting places that they best match: 2 Zr (up to 3.3 Å; 2 lifted by over 1.5 Å, and at most 2.5). Still whole: 0 of the 18 HF. Formed, and still on the surface: 6 H₂O (4 bonded to an atom of the surface).", "r²SCAN+rVV10": -1.54, "RPBE": -0.95, "rev-vdW-DF2": -1.34, "HSE06": -1.27}], "agreement": {"margin": 0.03, "all methods": {"on_each_member's_sign": {"agree": 2, "disagree": 0}, "on_each_pair's_order": {"agree": 0, "disagree": 0, "too_close_to_tell": 1}}, "RPBE against r²SCAN+rVV10": {"on_each_member's_sign": {"agree": 2, "disagree": 0}, "on_each_pair's_order": {"agree": 0, "disagree": 0, "too_close_to_tell": 1}, "mean_difference": 0.595, "mean_absolute_difference_as_percent_of_the_mean_size": 38.3, "mean_absolute_difference_in_changes_between_members_as_percent_of_their_mean_size": 33.3}, "rev-vdW-DF2 against r²SCAN+rVV10": {"on_each_member's_sign": {"agree": 2, "disagree": 0}, "on_each_pair's_order": {"agree": 0, "disagree": 0, "too_close_to_tell": 1}, "mean_difference": 0.2, "mean_absolute_difference_as_percent_of_the_mean_size": 12.9, "mean_absolute_difference_in_changes_between_members_as_percent_of_their_mean_size": 0.0}, "HSE06 against r²SCAN+rVV10": {"on_each_member's_sign": {"agree": 2, "disagree": 0}, "on_each_pair's_order": {"agree": 0, "disagree": 0, "too_close_to_tell": 1}, "mean_difference": 0.27, "mean_absolute_difference_as_percent_of_the_mean_size": 17.4, "mean_absolute_difference_in_changes_between_members_as_percent_of_their_mean_size": 0.0}}}, {"quantity": "the rise of the vacuum level over the slab's inside, in eV", "methods_and_checks": ["r²SCAN+rVV10, on the lowest structures that a search on learned potentials and DFT's relaxations found. A mean or a change counts from the starting surface. RPBE, rev-vdW-DF2 and HSE06 are single points on the r²SCAN+rVV10 structures and lattice, and of those only rev-vdW-DF2 has dispersion. The cell keeps the untreated lattice, so a modified layer can be strained. Energies have no zero-point, thermal or spin–orbit terms, and none is a barrier. These values haven't been checked against measurements. The starting surface is a rearranged form, which a search with nothing added found below the surface as it was first made. A rebuilt layer's shift of levels depends on the structure that its search ended in, which all the methods share. In 76 such layers a second search moved it by a mean 22% (0.24 eV) in r²SCAN+rVV10, and by up to 2 eV, with a change of sign. It moved 78 plain overlayers' shifts by a mean 4%, and seven of those by 0.05 to 0.5 eV."], "members": [{"member": "a rearranged form of bare monoclinic HfO₂(001), at 17.1 per nm²", "r²SCAN+rVV10": -0.3, "RPBE": -0.27, "rev-vdW-DF2": -0.33, "HSE06": -0.23}, {"member": "a rearranged form of bare monoclinic ZrO₂(001), at 16.8 per nm²", "r²SCAN+rVV10": -0.13, "RPBE": -0.1, "rev-vdW-DF2": -0.17, "HSE06": -0.07}], "agreement": {"margin": 0.03, "all methods": {"on_each_member's_sign": {"agree": 2, "disagree": 0}, "on_each_pair's_order": {"agree": 1, "disagree": 0}}, "RPBE against r²SCAN+rVV10": {"on_each_member's_sign": {"agree": 2, "disagree": 0}, "on_each_pair's_order": {"agree": 1, "disagree": 0}, "mean_difference": 0.03, "mean_absolute_difference_as_percent_of_the_mean_size": 14.0, "mean_absolute_difference_in_changes_between_members_as_percent_of_their_mean_size": 0.0}, "rev-vdW-DF2 against r²SCAN+rVV10": {"on_each_member's_sign": {"agree": 2, "disagree": 0}, "on_each_pair's_order": {"agree": 1, "disagree": 0}, "mean_difference": -0.035, "mean_absolute_difference_as_percent_of_the_mean_size": 16.3, "mean_absolute_difference_in_changes_between_members_as_percent_of_their_mean_size": 5.9}, "HSE06 against r²SCAN+rVV10": {"on_each_member's_sign": {"agree": 2, "disagree": 0}, "on_each_pair's_order": {"agree": 1, "disagree": 0}, "mean_difference": 0.065, "mean_absolute_difference_as_percent_of_the_mean_size": 30.2, "mean_absolute_difference_in_changes_between_members_as_percent_of_their_mean_size": 5.9}}}]}